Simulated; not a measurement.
{"material": "P3₁21 GeO₂(10-11) on F-43m ZnTe(110)", "family": "junctions of semiconductors and insulators", "design": {"substrate": "ZnTe", "film": "GeO2 P3_121", "fit": 1}, "method": "One abrupt interface between two stoichiometric slabs in vacuum, at 0 K, with the film strained to the substrate. Each crystal was relaxed beforehand in r²SCAN+rVV10 in VASP. The learned potential PET-MAD ranked its faces and endings, and with D3 chose the arrangement, and but for a ferromagnet set the film's thinning and inner displacements and each slab's far face, which DFT holds as they are. r²SCAN+rVV10 in our DFT code (PAW, 480 eV, dipole correction) relaxed up to 6 Å on each side of the interface, and the same atoms of each slab alone, for up to three pairs of endings. The values are those of the pair with the highest work of separation less what its two cuts cost in the potential. Band edges are those of the unstrained bulk crystals in HSE06, plus any spin–orbit shift from r²SCAN in VASP, lined up by the atoms' potentials in each slab's middle, and followed to the interface along any field there.", "check_against_measurements": {"summary": "The valence offsets were compared with published measurements on 103 pairs, whatever face was measured, and the conduction offsets on 40, many of them derived from measured gaps. They were 0.91 and 0.93 eV off (root mean square). Half of the valence offsets were within 0.38 eV, but 19 missed by over 1 eV, and the worst by 3.9 eV. Sorted afterwards, those with a face that is said to be made neutral by a partly filled plane, or with a warning of a field, did no better than predicting no change, and those with a gap of over 6 eV were about 1.2 eV off. The work and the dipole are unchecked. About a fifth of the library was added after this comparison: most of its magnets, ordered alloys and semimetals, every crystal of over 24 atoms, and those with Pr, Nd or a noble gas.", "properties": {"valence offset": {"bar": "missed, with a mean error in a change of 0.92 eV, against a bar of 0.35 and 1.76 for predicting no change", "least_change_taken_as_resolved": "0.95 eV"}, "conduction offset": {"bar": "missed, with a mean error in a change of 0.70 eV, against a bar of 0.35 and 1.42 for predicting no change", "least_change_taken_as_resolved": "0.95 eV"}}}, "warnings": ["Nothing tests whether the two crystals would react, or whether this interface could be grown. Other faces, endings or oxygen contents can give very different values."], "caution": "Some of these results are doubtful; see the notes after them.", "substrate": {"formula": "ZnTe", "space_group": "F-43m", "lattice_lengths_A": [6.085, 6.085, 6.085], "face": "(110)", "cells_in_the_ending": 1, "outer_planes_before_relaxing": "ZnTe, ZnTe at 2.2 Å", "hse06_gap_eV": 2.03, "spin_orbit_coupling_included": true, "bare_ionisation_energy_eV": 5.37, "bare_electron_affinity_eV": 3.34}, "film": {"formula": "GeO2", "space_group": "P3_121", "lattice_lengths_A": [4.927, 4.927, 5.651], "face": "(10-11)", "cells_in_the_ending": 1, "outer_planes_before_relaxing": "O, GeO at 0.9 Å, GeO₂ at 1.3 Å, GeO at 1.8 Å", "hse06_gap_eV": 5.43, "spin_orbit_coupling_included": true, "bare_ionisation_energy_eV": 10.13, "bare_electron_affinity_eV": 4.7}, "fit": "3 cells of GeO₂(10-11) on 4 of ZnTe(110), with [2-1-1-3] along [1-1-2], in 104.7 Å² and 234 atoms; the film is strained by +0.8% and −0.8% in the plane and +0.2% along its normal", "values": {"valence_offset_eV": -3.36, "conduction_offset_eV": 0.04, "work_of_separation_J_per_m2": 0.43, "shortest_distance_across_A": 1.86, "interface_dipole_eV": 1.4, "alignment": "between types I and II, as the two conduction edges are nearly level"}, "standard_errors": {}, "definitions": {"valence_offset_eV": "The film's valence edge less the substrate's.", "conduction_offset_eV": "The film's conduction edge less the substrate's.", "work_of_separation_J_per_m2": "The energy to part the interface into two relaxed slabs, with the film still strained.", "shortest_distance_across_A": "The shortest distance between an atom of the substrate and one of the film.", "interface_dipole_eV": "How far joining raises the film's levels against the substrate's, from where a common vacuum level puts them."}, "search": ["the learned potential PET-MAD, with D3's dispersion, relaxed 32 placings, and has a work of separation of 0.41 J/m² for this one", "ZnTe ends, before relaxing and in one cell of its face, in ZnTe, ZnTe at 2.2 Å", "GeO₂ ends, before relaxing and in one cell of its face, in O, GeO at 0.9 Å, GeO₂ at 1.3 Å, GeO at 1.8 Å"], "other_endings": [], "bonding": "shortest distance across 1.86 Å (O–Zn, the film's atom first); contacts within 1.17 times their covalent radii and 0.7 Å of both atoms' shortest: O–Zn 3.8 per nm² at 1.86–2.16 Å, Ge–Zn 1.0 per nm² at 2.42 Å, Ge–Te 1.9 per nm² at 2.58–2.63 Å", "structure": {"cell_A": [[4.303, 6.085, 0.0], [-12.909, 6.085, 0.0], [0.0, 0.0, 51.84]], "symbols": "Zn Te Zn Te Zn Te Zn Te Zn Te Zn Te Zn Te Zn Te Zn Te Zn Te Zn Te Zn Te Zn Te Zn Te Zn Te Zn Te Zn Te Zn Te Zn Te Zn Te Zn Te Zn Te Zn Te Zn Te Zn Te Zn Te Zn Te Zn Te Zn Te Zn Te Zn Te Zn Te Zn Te Zn Te Zn Te Zn Te O O Ge O Ge O Ge O O O O Ge O Ge O Ge O O O O Ge O Ge O Ge O O O O Ge O Ge O Ge O O O O Ge O Ge O Ge O O O O Ge O Ge O Ge O O O O Ge O Ge O Ge O O O O Ge O Ge O Ge O O O O Ge O Ge O Ge O O O O Ge O Ge O Ge O O O O Ge O Ge O Ge O O O O Ge O Ge O Ge O O O O Ge O Ge O Ge O O O O Ge O Ge O Ge O O O O Ge O Ge O Ge O O O O Ge O Ge O Ge O O O O Ge O Ge O Ge O O O O Ge O Ge O Ge O O", "substrate_atoms": 72, "positions_from_the_learned_potential_A": [[-8.61, 5.62, 7.35], [-6.46, 10.49, 6.62], [-6.46, 9.14, 8.88], [-8.61, 7.61, 8.99], [-8.61, 12.16, 11.13], [-6.45, 10.63, 11.09], [-6.45, 9.13, 13.26], [-8.61, 7.61, 13.26], [-8.61, 6.09, 15.41], [-6.45, 10.65, 15.41], [-6.45, 9.13, 17.56], [-8.61, 7.61, 17.56], [-8.6, 6.03, 19.68], [-6.46, 10.62, 19.76], [-6.44, 8.88, 21.76], [-8.71, 7.63, 21.75], [-8.22, 7.05, 24.28], [-5.87, 9.99, 24.14], [-4.31, 5.62, 7.35], [-6.46, 4.4, 6.62], [-6.46, 3.06, 8.88], [-4.31, 7.61, 8.99], [-8.61, 6.07, 11.13], [-6.45, 4.55, 11.09], [-2.15, 9.13, 13.26], [-4.3, 7.61, 13.26], [-4.3, 6.09, 15.41], [-6.45, 4.56, 15.41], [-2.15, 9.13, 17.56], [-4.3, 7.61, 17.56], [-4.27, 5.97, 19.61], [-6.46, 4.53, 19.69], [-2.32, 9.2, 21.9], [-4.28, 7.4, 21.8], [-4.03, 6.11, 24.05], [-7.45, 4.52, 23.99], [-8.61, 11.7, 7.35], [2.15, 4.4, 6.62], [2.15, 3.06, 8.88], [-0.0, 1.53, 8.99], [0.0, 6.07, 11.13], [2.15, 4.55, 11.09], [2.15, 3.04, 13.26], [0.0, 1.52, 13.26], [0.0, 0.0, 15.41], [2.15, 4.56, 15.41], [2.15, 3.04, 17.56], [-0.0, 1.52, 17.56], [-0.01, 0.03, 19.76], [2.1, 4.69, 19.58], [2.12, 3.16, 21.63], [0.01, 1.56, 21.9], [-0.63, 0.43, 24.25], [2.4, 4.28, 23.85], [-0.01, 5.62, 7.35], [-2.15, 4.4, 6.62], [-2.15, 3.06, 8.88], [-0.0, 7.61, 8.99], [-4.3, 6.07, 11.13], [-2.15, 4.55, 11.09], [-2.15, 3.04, 13.26], [-0.0, 7.61, 13.26], [0.0, 6.09, 15.41], [-2.15, 4.56, 15.41], [-2.15, 3.04, 17.56], [-0.0, 7.61, 17.56], [0.0, 6.25, 19.81], [-2.07, 4.6, 19.7], [-2.09, 3.07, 21.84], [-0.02, 7.81, 21.98], [0.72, 6.22, 24.02], [-1.78, 4.86, 23.94], [-7.09, 7.9, 45.22], [-4.25, 7.44, 44.52], [-10.1, 8.74, 43.13], [-8.75, 4.65, 43.93], [-5.97, 7.53, 44.07], [-6.47, 3.18, 43.39], [-2.93, 7.69, 43.48], [-9.03, 10.06, 43.07], [-5.84, 8.57, 42.58], [-3.28, 7.39, 41.76], [-7.69, 4.73, 41.17], [-6.23, 8.01, 41.0], [-7.97, 7.84, 40.73], [-9.43, 4.74, 40.53], [-5.54, 6.56, 40.3], [-9.06, 9.03, 40.11], [-5.53, 9.24, 39.95], [-2.36, 7.83, 39.17], [-9.57, 8.81, 38.47], [-7.01, 8.16, 37.68], [-2.7, 7.41, 37.51], [-4.42, 7.2, 37.25], [-8.66, 8.23, 37.11], [-4.83, 9.98, 37.0], [-5.57, 8.41, 36.73], [-2.02, 8.69, 36.54], [-8.88, 9.31, 35.76], [-6.05, 8.26, 35.06], [-3.49, 7.61, 34.27], [-9.22, 8.88, 34.1], [-8.07, 4.62, 33.84], [-5.14, 7.67, 33.7], [-8.48, 7.39, 33.59], [-2.05, 7.86, 33.32], [-8.54, 10.16, 33.13], [-5.37, 8.75, 32.35], [-2.53, 7.7, 31.65], [-9.94, 8.98, 30.77], [-5.67, 8.32, 30.69], [-7.37, 8.11, 30.31], [-8.78, 5.1, 30.31], [-4.9, 6.85, 30.15], [-8.52, 9.31, 29.8], [-5.02, 9.63, 29.75], [-2.11, 8.21, 28.88], [-8.87, 9.17, 28.06], [-6.32, 8.19, 27.29], [-2.09, 7.86, 27.18], [-3.67, 7.69, 26.36], [-8.0, 8.39, 26.78], [-8.62, 4.15, 27.12], [-5.0, 8.84, 26.34], [-8.72, 6.8, 26.34], [-7.95, 8.81, 25.09], [2.95, 5.87, 45.22], [-11.42, 5.41, 44.52], [-0.06, 6.71, 43.13], [1.29, 2.62, 43.93], [-8.84, 11.59, 44.07], [-9.33, 7.24, 43.39], [-10.1, 5.66, 43.48], [-3.3, 1.94, 43.07], [-0.11, 0.45, 42.58], [-10.45, 5.36, 41.76], [-10.56, 8.78, 41.17], [3.81, 5.98, 41.0], [2.07, 5.81, 40.73], [0.61, 2.71, 40.53], [-8.41, 10.62, 40.3], [0.98, 7.0, 40.11], [0.2, 1.13, 39.95], [-9.53, 5.81, 39.17], [0.47, 6.79, 38.47], [3.03, 6.13, 37.68], [-9.87, 5.38, 37.51], [-7.29, 11.26, 37.25], [1.38, 6.2, 37.11], [0.91, 1.86, 37.0], [0.17, 0.3, 36.73], [-9.19, 6.66, 36.54], [1.16, 7.28, 35.76], [3.99, 6.23, 35.06], [-10.66, 5.58, 34.27], [0.82, 6.85, 34.1], [-10.94, 8.68, 33.84], [-8.01, 11.73, 33.7], [1.56, 5.36, 33.59], [-9.22, 5.83, 33.32], [-2.8, 2.05, 33.13], [0.37, 0.64, 32.35], [-9.71, 5.68, 31.65], [0.01, 7.17, 30.73], [-0.0, 0.19, 30.69], [2.58, 6.13, 30.4], [1.28, 3.0, 30.35], [-7.86, 10.88, 30.14], [1.49, 7.37, 29.84], [0.72, 1.47, 29.75], [-9.14, 6.22, 29.0], [1.03, 7.34, 28.15], [-0.73, 0.35, 27.45], [-9.51, 5.64, 27.42], [-11.16, 5.43, 26.97], [1.94, 6.58, 26.86], [-11.42, 8.19, 26.86], [-12.28, 6.7, 26.3], [1.21, 5.01, 26.48], [-2.44, 1.2, 25.25], [-4.22, 3.84, 45.22], [-1.38, 3.38, 44.52], [-7.23, 4.68, 43.13], [-1.58, 6.67, 43.93], [-3.1, 3.48, 44.07], [0.71, 5.21, 43.39], [-0.06, 3.63, 43.48], [-6.16, 6.0, 43.07], [-2.97, 4.51, 42.58], [-0.41, 3.34, 41.76], [-0.52, 6.76, 41.17], [-3.36, 3.95, 41.0], [-5.1, 3.78, 40.73], [-2.26, 6.77, 40.53], [-2.67, 2.5, 40.3], [-6.19, 4.97, 40.11], [-2.66, 5.19, 39.95], [0.51, 3.78, 39.17], [-6.7, 4.76, 38.47], [-4.14, 4.1, 37.68], [0.17, 3.35, 37.51], [-1.55, 3.15, 37.25], [-5.79, 4.17, 37.11], [-1.96, 5.92, 37.0], [-2.7, 4.35, 36.73], [0.85, 4.63, 36.54], [-6.01, 5.25, 35.76], [-3.18, 4.2, 35.06], [-0.62, 3.55, 34.27], [-6.36, 4.82, 34.1], [-0.9, 6.65, 33.84], [-2.27, 3.62, 33.7], [-5.61, 3.33, 33.59], [0.82, 3.8, 33.32], [-5.67, 6.1, 33.13], [-2.5, 4.7, 32.35], [0.33, 3.65, 31.65], [-7.09, 5.04, 30.72], [-2.8, 4.29, 30.68], [-4.5, 4.09, 30.29], [-1.67, 7.17, 30.24], [-2.03, 2.81, 30.2], [-5.64, 5.31, 29.79], [-2.11, 5.56, 29.72], [1.11, 4.1, 29.01], [-6.05, 5.22, 28.09], [-3.47, 4.58, 27.28], [0.78, 3.59, 27.39], [-0.97, 3.43, 27.14], [-5.12, 4.66, 26.72], [-1.29, 6.34, 26.83], [-1.93, 4.73, 26.51], [-5.54, 3.01, 26.3], [-5.3, 5.65, 25.3]], "relaxed_positions_A": [[-8.61, 5.62, 7.35], [-6.46, 10.49, 6.62], [-6.46, 9.14, 8.88], [-8.61, 7.61, 8.99], [-8.61, 12.16, 11.13], [-6.45, 10.63, 11.09], [-6.45, 9.13, 13.26], [-8.61, 7.61, 13.26], [-8.61, 6.09, 15.41], [-6.45, 10.65, 15.41], [-6.45, 9.13, 17.56], [-8.61, 7.61, 17.56], [-8.6, 6.02, 19.68], [-6.46, 10.62, 19.76], [-6.44, 8.88, 21.75], [-8.72, 7.63, 21.74], [-8.21, 7.05, 24.26], [-5.89, 10.04, 24.15], [-4.31, 5.62, 7.35], [-6.46, 4.4, 6.62], [-6.46, 3.06, 8.88], [-4.31, 7.61, 8.99], [-8.61, 6.07, 11.13], [-6.45, 4.55, 11.09], [-2.15, 9.13, 13.26], [-4.3, 7.61, 13.26], [-4.3, 6.09, 15.41], [-6.45, 4.56, 15.41], [-2.15, 9.13, 17.56], [-4.3, 7.61, 17.56], [-4.27, 5.96, 19.62], [-6.46, 4.53, 19.68], [-2.35, 9.2, 21.88], [-4.3, 7.39, 21.82], [-4.01, 6.21, 24.14], [-7.44, 4.53, 23.97], [-8.61, 11.7, 7.35], [2.15, 4.4, 6.62], [2.15, 3.06, 8.88], [-0.0, 1.53, 8.99], [0.0, 6.07, 11.13], [2.15, 4.55, 11.09], [2.15, 3.04, 13.26], [0.0, 1.52, 13.26], [0.0, 0.0, 15.41], [2.15, 4.56, 15.41], [2.15, 3.04, 17.56], [0.0, 1.52, 17.56], [-0.01, 0.03, 19.77], [2.1, 4.7, 19.57], [2.15, 3.19, 21.64], [0.03, 1.57, 21.91], [-0.6, 0.41, 24.23], [2.4, 4.28, 23.87], [-0.01, 5.62, 7.35], [-2.15, 4.4, 6.62], [-2.15, 3.06, 8.88], [-0.0, 7.61, 8.99], [-4.3, 6.07, 11.13], [-2.15, 4.55, 11.09], [-2.15, 3.04, 13.26], [0.0, 7.61, 13.26], [0.0, 6.09, 15.41], [-2.15, 4.56, 15.41], [-2.15, 3.04, 17.56], [0.0, 7.61, 17.56], [-0.01, 6.26, 19.82], [-2.07, 4.59, 19.71], [-2.11, 3.05, 21.83], [-0.04, 7.8, 21.99], [0.72, 6.22, 24.01], [-1.81, 4.85, 23.96], [-7.09, 7.89, 45.2], [-4.25, 7.43, 44.5], [-10.1, 8.74, 43.11], [-8.75, 4.64, 43.91], [-5.97, 7.53, 44.06], [-6.46, 3.17, 43.37], [-2.93, 7.68, 43.46], [-9.03, 10.05, 43.05], [-5.84, 8.56, 42.56], [-3.28, 7.39, 41.75], [-7.69, 4.72, 41.16], [-6.22, 8.0, 40.98], [-7.97, 7.83, 40.71], [-9.43, 4.73, 40.52], [-5.54, 6.55, 40.28], [-9.06, 9.03, 40.09], [-5.53, 9.24, 39.94], [-2.36, 7.83, 39.16], [-9.57, 8.81, 38.45], [-7.01, 8.16, 37.66], [-2.7, 7.4, 37.49], [-4.42, 7.2, 37.23], [-8.66, 8.22, 37.09], [-4.83, 9.97, 36.98], [-5.56, 8.41, 36.72], [-2.01, 8.68, 36.53], [-8.88, 9.3, 35.74], [-6.05, 8.25, 35.04], [-3.49, 7.6, 34.25], [-9.22, 8.88, 34.08], [-8.07, 4.62, 33.82], [-5.14, 7.67, 33.68], [-8.48, 7.39, 33.57], [-2.05, 7.85, 33.3], [-8.54, 10.16, 33.12], [-5.36, 8.75, 32.33], [-2.53, 7.7, 31.63], [-9.93, 8.98, 30.77], [-5.67, 8.31, 30.66], [-7.37, 8.1, 30.31], [-8.77, 5.1, 30.29], [-4.89, 6.84, 30.15], [-8.52, 9.29, 29.79], [-5.01, 9.63, 29.74], [-2.12, 8.22, 28.88], [-8.87, 9.17, 28.06], [-6.31, 8.18, 27.31], [-2.08, 7.87, 27.17], [-3.66, 7.7, 26.33], [-7.99, 8.38, 26.78], [-8.62, 4.15, 27.14], [-5.01, 8.84, 26.33], [-8.73, 6.81, 26.34], [-7.92, 8.81, 25.09], [2.95, 5.86, 45.2], [-11.42, 5.41, 44.5], [-0.06, 6.71, 43.11], [1.29, 2.61, 43.91], [-8.84, 11.59, 44.06], [-9.33, 7.23, 43.37], [-10.1, 5.65, 43.46], [-3.29, 1.94, 43.05], [-0.1, 0.45, 42.56], [-10.45, 5.36, 41.75], [-10.55, 8.78, 41.16], [3.82, 5.97, 40.98], [2.07, 5.81, 40.71], [0.61, 2.71, 40.52], [-8.41, 10.61, 40.28], [0.98, 7.0, 40.09], [0.2, 1.12, 39.94], [-9.53, 5.8, 39.16], [0.47, 6.78, 38.45], [3.03, 6.13, 37.66], [-9.87, 5.37, 37.49], [-7.29, 11.26, 37.23], [1.38, 6.19, 37.09], [0.91, 1.86, 36.98], [0.17, 0.29, 36.72], [-9.19, 6.66, 36.53], [1.16, 7.27, 35.74], [3.99, 6.23, 35.04], [-10.66, 5.57, 34.25], [0.82, 6.85, 34.08], [-10.94, 8.67, 33.82], [-8.01, 11.72, 33.68], [1.56, 5.36, 33.57], [-9.22, 5.82, 33.3], [-2.8, 2.04, 33.12], [0.37, 0.63, 32.33], [-9.71, 5.67, 31.63], [0.01, 7.17, 30.73], [0.0, 0.18, 30.67], [2.58, 6.12, 30.42], [1.29, 2.99, 30.33], [-7.85, 10.87, 30.14], [1.49, 7.36, 29.84], [0.73, 1.46, 29.74], [-9.12, 6.22, 29.0], [1.01, 7.35, 28.15], [-0.76, 0.35, 27.48], [-9.5, 5.64, 27.41], [-11.17, 5.43, 27.0], [1.92, 6.59, 26.86], [-11.43, 8.18, 26.88], [-12.3, 6.69, 26.33], [1.19, 5.02, 26.49], [-2.45, 1.2, 25.25], [-4.22, 3.83, 45.2], [-1.38, 3.38, 44.5], [-7.23, 4.68, 43.11], [-1.58, 6.67, 43.91], [-3.1, 3.47, 44.06], [0.71, 5.2, 43.37], [-0.06, 3.63, 43.46], [-6.16, 6.0, 43.05], [-2.97, 4.51, 42.56], [-0.41, 3.33, 41.75], [-0.51, 6.75, 41.16], [-3.36, 3.94, 40.98], [-5.1, 3.78, 40.71], [-2.26, 6.76, 40.52], [-2.67, 2.5, 40.28], [-6.19, 4.97, 40.09], [-2.66, 5.18, 39.94], [0.51, 3.77, 39.16], [-6.7, 4.75, 38.45], [-4.14, 4.1, 37.66], [0.17, 3.34, 37.49], [-1.55, 3.14, 37.23], [-5.79, 4.17, 37.09], [-1.96, 5.91, 36.98], [-2.7, 4.35, 36.72], [0.85, 4.63, 36.53], [-6.01, 5.25, 35.74], [-3.18, 4.2, 35.04], [-0.62, 3.54, 34.25], [-6.36, 4.82, 34.08], [-0.9, 6.64, 33.82], [-2.27, 3.61, 33.68], [-5.61, 3.33, 33.57], [0.82, 3.8, 33.3], [-5.67, 6.1, 33.12], [-2.5, 4.69, 32.33], [0.34, 3.64, 31.63], [-7.09, 5.04, 30.74], [-2.79, 4.28, 30.66], [-4.5, 4.08, 30.3], [-1.66, 7.17, 30.22], [-2.02, 2.79, 30.2], [-5.64, 5.3, 29.8], [-2.09, 5.56, 29.71], [1.11, 4.1, 29.01], [-6.08, 5.21, 28.11], [-3.48, 4.61, 27.33], [0.76, 3.59, 27.38], [-0.99, 3.44, 27.17], [-5.13, 4.68, 26.74], [-1.29, 6.35, 26.84], [-1.95, 4.74, 26.53], [-5.51, 3.02, 26.31], [-5.32, 5.7, 25.35]], "largest_force_eV_per_A": 0.039}, "notes_on_the_results": {"known_limit": "The crystals have begun to react or mix, which the values include, where atoms have lost at least half of their shortest bonds to their own crystal and are bonded to the other: 1 Te of ZnTe (from Zn to Ge). Our DFT code often warns that a k-mesh, which is shifted off Γ, lacks the crystal's symmetry. For 107 bulk crystals with that warning, the HSE06 gaps were within 0.1 eV of VASP's. Its effect on the slabs is untested.", "warnings": ["Alone, the slab of GeO₂ has states deep in its gap, as a face that isn't fully reconstructed does. Its bare levels, the dipole and the work may therefore be far from a real surface's."]}, "run_times": ["structure search with the learned potential PET-MAD and D3 (234 atoms): 799 s on 16 vCPUs (AMD EPYC).", "r²SCAN+rVV10 potentials and edges of a bulk crystal in our DFT code, 2 runs (2 to 9 atoms): 4 s each on 16 vCPUs (AMD EPYC).", "HSE06 band edges of a bulk crystal in our DFT code, 2 runs (2 to 9 atoms): 9 to 26 s each on 16 vCPUs (AMD EPYC, Intel Xeon).", "r²SCAN+rVV10 relaxation of a slab in our DFT code, 3 runs (72 to 234 atoms): 44 to 720 s each on 16 vCPUs (AMD EPYC).", "r²SCAN+rVV10 single point of a slab in our DFT code (234 atoms): 226 s on 60 vCPUs (AMD EPYC).", "r²SCAN+rVV10 single point of a slab in our DFT code, 2 runs (72 to 162 atoms): 57 to 120 s each on 16 vCPUs (AMD EPYC)."]}